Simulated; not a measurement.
{"formula": "As10Te3", "space_group": "R-3m", "property": "orbital make-up of the electronic states", "method": {"name": "r²SCAN+rVV10, with Löwdin's projections of the states", "program": "our DFT code", "known_error": "In our tests on 61 crystals, our DFT code and VASP agreed within 0.05 eV on a centre and 1 point on a share nine times in ten, but another choice of orbitals often changes a share by 10 to 60% of itself, and typically moves a centre by 0.1 eV, or by 0.3 for an early metal's d and 0.7 for a metal's p."}, "notes": ["Our DFT code projects the states on free atoms' orbitals, made orthogonal by Löwdin's method, and our own script averages over energy, so counts and shares are approximate.", "A shell's centre is the mean energy of the middle 80% of its filled states, over all its element's atoms, and its marks are the means around their 10% and 90% points. Its count includes its share of the bonds, so a formally empty shell has one too.", "Energies are from the Fermi level, and states are counted down to −17 eV. A shell may have gaps between its marks, so its centre is a mean and needn't be a level. Weight in a distant band can pull a mark far out, and the centre too.", "Densities of states are of both spins, and are converged to about 5%, except beside narrow peaks and in dips. Those at the Fermi level are averaged over about 0.1 eV, so beside a steep edge they take in its tail.", "The rest of the states lies in shells that aren't named, such as most elements' outer s, or in no orbital, as between the atoms.", "These states are calculated without spin–orbit coupling, which would split Te 5p."], "values": {"filled_shells": {"As 4s": {"electrons_per_atom": 1.8, "centre_eV": -11.25, "lower_mark_eV": -14.3, "upper_mark_eV": -4.6}, "As 4p": {"electrons_per_atom": 3.2, "centre_eV": -4.27, "lower_mark_eV": -9.8, "upper_mark_eV": -1.7}, "Te 5s": {"electrons_per_atom": 1.9, "centre_eV": -11.75, "lower_mark_eV": -14.2, "upper_mark_eV": -6.8}, "Te 5p": {"electrons_per_atom": 4.0, "centre_eV": -3.5, "lower_mark_eV": -7.8, "upper_mark_eV": -1.1}}, "states_at_the_fermi_level_per_eV_per_atom": 0.09, "mean_states_per_eV_per_atom_in_ranges_from_the_fermi_level": {"−1.5 to 0 eV": 0.28, "−0.3 to 0 eV": 0.061, "0 to 0.3 eV": 0.2, "0 to 1.5 eV": 0.53}, "shares_at_the_fermi_level_percent": {"As 4p": 67, "As 4s": 13, "Te 5p": 13, "Te 5s": 3, "the rest": 4}, "states_at_the_fermi_level_per_eV_per_atom_of_its_element": {"As 4s": 0.015, "As 4p": 0.079, "Te 5s": 0.01, "Te 5p": 0.05}}, "structure": {"cell": {"a": 3.863, "c": 72.731}, "sites": [["As", "6c", 0, 0, 0.0876], ["As", "6c", 0, 0, 0.1517], ["As", "6c", 0, 0, 0.2285], ["As", "6c", 0, 0, 0.3069], ["As", "6c", 0, 0, 0.468], ["Te", "3a", 0, 0, 0], ["Te", "6c", 0, 0, 0.3825]], "relaxed_in": "r²SCAN+rVV10", "starting_structure": "a guess, made by putting other elements into another crystal's structure, and relaxing or resizing it with learned potentials"}, "ground_state": {"method": "r²SCAN+rVV10", "program": "our DFT code", "energy_above_hull_meV_per_atom": 42, "magnetic_order": "none"}, "notes_on_the_results": {"notes": ["Within 1.5 eV of the Fermi level the density of states, per eV and atom and averaged over about 0.1 eV, is highest (0.75) at +1.00 eV. Within 1.5 eV of the Fermi level it is lowest (0.058) at −0.25 eV."]}, "run_times": {"this_property": ["Our DFT code, r²SCAN+rVV10 single point with density of states (13 atoms, 11×11×11 k-mesh, 20×20×20 k-mesh for the density of states): 2.1 min on 16 vCPUs (AMD EPYC)."]}}